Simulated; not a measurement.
{"title": "Re dissolved in Ta₄N₅", "series": ["Guests in Ta₄N₅, between the sites", "Guests in Ta₄N₅, on the Ta site", "Re in conducting nitrides, between the sites", "Re in conducting nitrides, on a metal's site"], "method": "Plane-wave PAW DFT in our DFT code, in a neutral periodic cell of the ideal crystal, of fixed size, at 0 K, with no zero-point energy or spin–orbit coupling. The learned potential PET-MAD-S 1.6 proposed starting structures, and gives none of the values. r²SCAN relaxed them with quicker settings: a 2×2×2 k-mesh, a smearing of 0.2 eV, coarser grids, larger cores for a host's late metals, and plane waves that fade out around 390 eV. r²SCAN's energies are single points at those structures, on a 5×5×5 mesh (interpolated from a coarser one) with that cutoff at 510 eV and a search for lower electronic and magnetic states, and are extrapolated from a smearing of 0.1 eV to none. PBEsol, RPBE and optB86b-vdW gave single points on the coarse mesh, with spin only where r²SCAN has moments and with those structures stretched to each one's own lattice, and take r²SCAN's correction for the mesh. Tantalum has 13 valence electrons.", "definitions": "A solution energy is that of putting one guest atom in the crystal, and is positive where that costs energy. The guest comes from hexagonal close-packed Re. A removed host atom goes to a reservoir at either of two limits. Each is where the host meets that pure element (body-centred cubic Ta; N₂ gas) or, if that comes first, where the other element's vacancies cost nothing. Each method has its own limits, which are named as in r²SCAN. These are outer bounds, which ignore antisites, the host's other compounds and any that the guest would form. A relaxation volume is by how much the defect would swell the crystal at a fixed shape (which the bulk modulus also assumes), from the cell's pressure. The strain energy is roughly what that swelling would take off the solution energy, and hasn't been taken off. A route's highest saddle includes the making of any vacancy, and so is its activation energy in equilibrium, along its easiest direction. Routes and sites that aren't listed aren't compared, and may be lower.", "known_errors": "These solution energies haven't been checked against measurements. Interstitials' barriers in compounds haven't been checked against measurements. In tests, a final mesh 1.6 times as dense moved 9 solution energies by 0.03 eV on average (0.9% of their size, and 0.06 eV at most). Cells of twice the size moved 15 solution energies by 0.05 eV on average (1.4% of their size, and 0.19 eV at most). VASP in our DFT code's place moved 9 solution energies by 0.01 eV on average (0.3% of their size, and 0.03 eV at most).", "doubts": ["Some of these results are doubtful; see the notes after them."], "host": {"name": "Ta₄N₅", "structure": "rock salt with ordered vacancies on a fifth of the metal sites", "space_group": "I4/m (87)", "r²SCAN lattice constants, Å": [6.864, 6.864, 4.267], "r²SCAN bulk modulus, GPa": 311, "supercell": "135 sites, at least 12.6 Å from their images", "formation energy, eV per atom": {"r²SCAN": -1.26, "PBEsol": -1.26, "RPBE": -0.89, "optB86b-vdW": -1.26}, "r²SCAN mean Bader charges, e": {"Ta": 2.19, "N": -1.75}, "r²SCAN chemical potentials, in eV from the pure elements'": {"Ta-rich": {"Ta": 0.0, "N": -2.27}, "N-rich (where Ta vacancies cost nothing)": {"Ta": -1.96, "N": -0.7}}}, "sites": {"on the Ta site": {"solution energy, eV": {"against pure Ta": {"r²SCAN": 3.35, "PBEsol": 3.41, "RPBE": 3.29, "optB86b-vdW": 3.38}, "Ta-rich": {"r²SCAN": 3.35, "PBEsol": 3.41, "RPBE": 3.29, "optB86b-vdW": 3.38}, "N-rich (where Ta vacancies cost nothing)": {"r²SCAN": 1.4, "PBEsol": 0.57, "RPBE": 1.52, "optB86b-vdW": 0.82}}, "agreement": "r²SCAN, PBEsol, RPBE and optB86b-vdW put its value against pure Ta from 3.29 to 3.41 eV, a spread of 4% of r²SCAN's value.", "in r²SCAN": {"guest's nearest atoms' distances, Å": {"N": [2.12, 2.15, 2.17, 2.17, 2.2, 2.24], "Ta": [2.72]}, "guest's Bader charge, e": 1.33, "guest's Bader volume, Å³": 12.7, "guest's moment, μB": 0.0, "relaxation volume, Å³": -1.1, "those distances in the perfect crystal, Å": {"N": [2.07, 2.14, 2.14, 2.17, 2.2, 2.21]}, "guest's distance from the site, Å": 0.11, "largest move of a host atom, Å": 0.11, "strain energy of the fixed cell, eV": 0.0, "atoms around the guest (x y z from it, Å)": "N 0.88 1.93 0.00; N -2.07 0.56 -0.01; N 0.18 -0.26 2.14; N 0.18 -0.26 -2.15; N 2.01 -0.90 -0.02; N -0.50 -2.19 0.00; Ta -1.09 2.49 -0.01; Ta -1.88 0.36 2.08; Ta -1.88 0.36 -2.09; Ta 2.78 1.07 0.02; Ta -0.66 -2.28 2.14; Ta -0.66 -2.29 -2.15; Ta 2.29 -0.85 2.14; Ta 2.28 -0.85 -2.18; Ta 1.50 -3.05 0.00"}}, "added, as an interstitial": {"solution energy, eV": {"r²SCAN": 3.78, "PBEsol": 3.31, "RPBE": 3.89, "optB86b-vdW": 3.4}, "agreement": "r²SCAN, PBEsol, RPBE and optB86b-vdW put it from 3.31 to 3.89 eV, a spread of 15% of r²SCAN's value.", "in r²SCAN": {"form": "The guest lies off the sites, 2.03 Å from the nearest.", "guest's nearest atoms' distances, Å": {"N": [2.15, 2.16, 2.2, 2.22, 2.23, 2.24]}, "guest's Bader charge, e": 1.01, "guest's Bader volume, Å³": 12.8, "guest's moment, μB": 0.0, "relaxation volume, Å³": 6.1, "atoms around the guest (x y z from it, Å)": "N 1.97 -0.84 -0.12; N 0.37 2.13 -0.12; N -0.21 -0.12 2.18; N -0.19 -0.12 -2.21; N -0.78 -2.09 -0.11; N -2.18 0.52 -0.11; Ta 2.48 1.29 -0.14; Ta 0.55 1.84 2.05; Ta 1.74 -0.84 2.09; Ta 0.56 1.86 -2.28; Ta 1.78 -0.85 -2.34; Ta -2.13 0.66 2.09; Ta -0.95 -2.10 2.10; Ta -1.75 2.71 -0.12; Ta -2.16 0.66 -2.33; Ta 1.41 -2.94 -0.13; Ta -0.94 -2.10 -2.33; Ta -2.95 -1.65 -0.12; N 2.62 1.19 1.99", "strain energy of the fixed cell, eV": 0.02}}}, "compared": {"Ta-rich": {"lowest of these sites": {"r²SCAN": "Ta site", "PBEsol": "interstitial", "RPBE": "Ta site", "optB86b-vdW": "Ta site"}, "each route's highest saddle over the guest on its lowest site, eV": {"as an interstitial": {"r²SCAN": 4.98, "PBEsol": 5.13, "RPBE": 5.06, "optB86b-vdW": 4.91}}}, "N-rich (where Ta vacancies cost nothing)": {"lowest of these sites": {"r²SCAN": "Ta site", "PBEsol": "Ta site", "RPBE": "Ta site", "optB86b-vdW": "Ta site"}, "each route's highest saddle over the guest on its lowest site, eV": {"as an interstitial": {"r²SCAN": 6.94, "PBEsol": 7.87, "RPBE": 6.82, "optB86b-vdW": 7.46}}}}, "notes_on_the_results": {"doubts": ["The route as an interstitial has doubts, which its own record lists."]}, "run_times": ["r²SCAN relaxation of the perfect supercell, in our DFT code (135 atoms): 188 s on 16 vCPUs (AMD EPYC).", "r²SCAN single points at the full cutoff, on the fine mesh with a search for lower electronic states, and on the coarse mesh, in our DFT code (135 atoms): 647 s on 16 vCPUs (AMD EPYC).", "single points in PBEsol, RPBE, optB86b-vdW, in our DFT code (135 atoms): 196 s on 8 vCPUs (AMD EPYC).", "relaxations of a reference crystal or molecule in each functional, in our DFT code, 8 runs (1 to 9 atoms): 5 to 170 s each on 8 vCPUs (AMD EPYC).", "a search for single sites' forms with the learned potential PET-MAD-S 1.6, which only proposes structures (135 atoms): 92 s on 4 vCPUs (AMD EPYC).", "r²SCAN relaxations of one site, in our DFT code (135 atoms): 455 s on 8 vCPUs (AMD EPYC 9755).", "r²SCAN single points at the full cutoff, on the fine mesh with a search for lower electronic states, and on the coarse mesh, in our DFT code, 7 runs (135 to 136 atoms): 30 to 58 s each on one H100.", "single points in PBEsol, RPBE, optB86b-vdW, in our DFT code, 2 runs (135 to 136 atoms): 11 to 70 s each on one H100.", "a search for forms and paths with the learned potential PET-MAD-S 1.6, which only proposes structures, 2 runs (136 atoms): 4,107 to 4,126 s each on 8 vCPUs (AMD EPYC, Intel Xeon).", "a stretch of the search for the lowest path, which is many r²SCAN relaxations and elastic bands, in our DFT code, 3 runs (136 atoms): 685 to 1,309 s each on one H100.", "a search for forms and paths with the learned potential PET-OMat-S 1.0, which only proposes structures (136 atoms): 5,102 s on 8 vCPUs (Intel Xeon)."]}